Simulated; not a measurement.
{"subject": "Segregation of Mo to the (11-23)[1-100] symmetric tilt boundary of Ru (hcp)", "series": ["Guests at the (11-23)[1-100] symmetric tilt boundary of Ru (hcp), in which the guest changes", "Mo at the grain boundaries of Ru (hcp), in which the boundary changes", "Mo at the (11-23)[1-100] symmetric tilt boundary of hcp metals, in which the host changes"], "method": "Plane-wave PAW r²SCAN, at a cutoff of 450 eV, with no spin–orbit coupling, zero-point energy or entropy. The periodic cell has 156 sites and one guest for every 0.83 nm² of the boundary, 9.2 Å from its images. Its size is fixed, and its second boundary, whose atoms are held, is 13.0 Å away. The learned potential PET-MAD proposed forms at the boundary from 23 starts. r²SCAN relaxed 7 of those forms, mostly the likeliest to be lowest. The perfect crystal, in a cell of 96 sites, was searched likewise. The starts had the guest both on sites and in holes, and an atom that it replaces goes to the perfect crystal. A guest beside a vacancy wasn't tried, and a large one may lie lower there. Relaxations ran to 0.015 eV/Å, looser than the program's default, on 4 k-points with a Gaussian smearing of 0.25 eV. Each energy is a single point on 25 k-points, at a smearing of 0.15 eV, with a search for lower electronic states, extrapolated to no smearing. In those the program solves a few k-points and interpolates to the rest, which isn't its default, and the search's trials take a coarser mesh. The other cells' meshes are about as dense. The other methods are such single points on r²SCAN's lowest structures, scaled to their own volume of Ru: PBEsol (360 eV, lengths × 0.9954) and RPBE (360 eV, lengths × 1.0116). Neighbours are an element's atoms up to 1.25 times as far as its nearest. A segregation energy is a form's energy less that of the guest's lowest form in the perfect crystal, so a negative one means that the boundary binds it. Whether the guest would dissolve or precipitate isn't tested.", "known_errors": "In our tests on 14 cases in metals, twice the area moved the lowest segregation energy by 0.04 eV on average (6% of the mean size, and at most 0.20 eV), and the change in the work of separation by 0.05 eV on average (5% of the mean size, and at most 0.39 eV). Harder searches on other potentials found a form over 0.05 eV lower, in the bulk or at the boundary, in none of 40 random cases, and on the faces in 1 of 40.", "lab_check": "This sort missed its lab check, of segregation energies in metals. Differences between guests' enthalpies in one metal were off by 0.43 eV, or 139% of their measured size. The median of three of our higher-energy boundaries stood for a polycrystal. Ours is the lowest site's energy at 0 K, while a measurement is made hot, and averages over many sites.", "clean_boundary": {"method": "r²SCAN", "crystal": "hcp", "disorientation_deg": 87.18, "energy_J_m2": 1.886, "excess_volume_A": 0.29, "work_of_separation_J_m2": 5.13, "roomiest_hole_radius_A": 2.09, "roomiest_hole_radius_in_the_bulk_A": 1.89, "repeat_in_coincidence_cells": 1, "found_by": "A search of 1,621 trials on interatomic potentials, ranked by the learned PET-MAD, varied the grains' slide, the boundary's number of atoms and its repeat, at the crystal's composition. r²SCAN relaxed the lowest candidates, and this is the lowest of those that ended soundly, or the simplest that ties with it."}, "in_the_perfect_crystal": [{"form": "in place of Ru", "r²SCAN": {"site_without_the_guest": {"neighbours": "12 Ru at a mean 2.67 Å", "Voronoi_volume_A3": 13.5}, "guest_to_neighbours_A": {"Ru": [2.65, 2.65, 2.65, 2.65, 2.65, 2.65, 2.72, 2.72, 2.72, 2.72, 2.72, 2.72]}, "guest_Voronoi_volume_A3": 13.7, "largest_move_of_the_host_A": 0.02, "guest_Bader_charge_e": 0.85}}], "at_the_boundary": [{"form": "in place of Ru, on the plane (the roomiest site)", "such_places_per_nm2": 3.63, "r²SCAN": {"site_without_the_guest": {"neighbours": "12 Ru at a mean 2.77 Å", "Voronoi_volume_A3": 15.4}, "guest_to_neighbours_A": {"Ru": [2.65, 2.65, 2.7, 2.71, 2.76, 2.77, 2.81, 2.81, 2.84, 2.85, 2.92, 2.92]}, "guest_Voronoi_volume_A3": 15.6, "largest_move_of_the_host_A": 0.04, "guest_Bader_charge_e": 0.83, "segregation_energy_eV": -0.34}}, {"form": "in place of Ru, 0.6 Å from the plane", "such_places_per_nm2": 7.26, "r²SCAN": {"site_without_the_guest": {"neighbours": "10 Ru at a mean 2.67 Å", "Voronoi_volume_A3": 14.6}, "guest_to_neighbours_A": {"Ru": [2.5, 2.52, 2.54, 2.63, 2.7, 2.73, 2.74, 2.76, 2.82, 2.96]}, "guest_Voronoi_volume_A3": 14.8, "largest_move_of_the_host_A": 0.07, "guest_Bader_charge_e": 0.83, "segregation_energy_eV": -0.3}}, {"form": "in place of Ru, 1.7 Å from the plane", "such_places_per_nm2": 7.26, "r²SCAN": {"site_without_the_guest": {"neighbours": "11 Ru at a mean 2.66 Å", "Voronoi_volume_A3": 13.8}, "guest_to_neighbours_A": {"Ru": [2.48, 2.61, 2.63, 2.64, 2.65, 2.66, 2.67, 2.68, 2.69, 2.74, 2.94]}, "guest_Voronoi_volume_A3": 14.0, "largest_move_of_the_host_A": 0.04, "guest_Bader_charge_e": 0.85, "segregation_energy_eV": -0.2}}, {"form": "in place of Ru, 1.2 Å from the plane", "such_places_per_nm2": 7.26, "r²SCAN": {"site_without_the_guest": {"neighbours": "10 Ru at a mean 2.65 Å", "Voronoi_volume_A3": 14.2}, "guest_to_neighbours_A": {"Ru": [2.42, 2.58, 2.58, 2.63, 2.66, 2.68, 2.7, 2.71, 2.75, 2.93]}, "guest_Voronoi_volume_A3": 14.5, "largest_move_of_the_host_A": 0.06, "guest_Bader_charge_e": 0.82, "segregation_energy_eV": -0.19}}, {"form": "in place of Ru, 2.0 Å from the plane", "such_places_per_nm2": 7.26, "r²SCAN": {"site_without_the_guest": {"neighbours": "11 Ru at a mean 2.68 Å", "Voronoi_volume_A3": 14.2}, "guest_to_neighbours_A": {"Ru": [2.49, 2.56, 2.67, 2.68, 2.7, 2.73, 2.73, 2.76, 2.76, 2.76, 2.82]}, "guest_Voronoi_volume_A3": 14.4, "largest_move_of_the_host_A": 0.05, "guest_Bader_charge_e": 0.82, "segregation_energy_eV": -0.08}}, {"form": "in place of Ru, 2.6 Å from the plane", "such_places_per_nm2": 7.26, "r²SCAN": {"site_without_the_guest": {"neighbours": "12 Ru at a mean 2.68 Å", "Voronoi_volume_A3": 13.6}, "guest_to_neighbours_A": {"Ru": [2.57, 2.65, 2.65, 2.66, 2.67, 2.68, 2.68, 2.74, 2.75, 2.75, 2.76, 2.81]}, "guest_Voronoi_volume_A3": 13.8, "largest_move_of_the_host_A": 0.05, "guest_Bader_charge_e": 0.83, "segregation_energy_eV": -0.06}}, {"form": "in place of Ru, 3.6 Å from the plane (the tightest site)", "such_places_per_nm2": 7.26, "r²SCAN": {"site_without_the_guest": {"neighbours": "12 Ru at a mean 2.67 Å", "Voronoi_volume_A3": 13.4}, "guest_to_neighbours_A": {"Ru": [2.62, 2.63, 2.64, 2.64, 2.67, 2.67, 2.68, 2.69, 2.7, 2.71, 2.74, 2.75]}, "guest_Voronoi_volume_A3": 13.6, "largest_move_of_the_host_A": 0.04, "guest_Bader_charge_e": 0.85, "segregation_energy_eV": -0.04}}], "lowest_form": {"segregation_energy_eV": {"r²SCAN": -0.34, "PBEsol": -0.38, "RPBE": -0.3}, "agreement": "The methods agree on the sign. In r²SCAN, PBEsol and RPBE the boundary binds the guest. They span 0.08 eV, or 21% of the largest."}, "cohesion": {"method": "The cell is parted at the weakest cut that was found for the clean boundary (others may be as weak) by 13 Å of vacuum, with a dipole correction, and relaxed. The change in the work of separation is the guest's energy on the faces less that in its lowest form at the boundary (Rice and Wang's measure), so a positive one strengthens it and a negative one embrittles it. This is ideal brittle parting, with no plasticity, and it matters only as far as the guest gathers there. r²SCAN relaxed 5 of the potential's forms on the faces.", "lab_check": "This sort passed its lab check, of the sign of a guest's effect on cohesion in metals. Most of those measurements are loose, and the size of the change is unchecked.", "doubts": ["Some of these results are doubtful; see the notes after them."], "with_the_guest_in_its_lowest_form_on_or_just_under_either_face": {"form": "in place of Ru, 1.2 Å beneath the outermost plane of a face, though open to the vacuum", "r²SCAN": {"site_without_the_guest": {"neighbours": "10 Ru at a mean 2.66 Å"}, "guest_to_neighbours_A": {"Ru": [2.53, 2.58, 2.6, 2.67, 2.68, 2.69, 2.7, 2.7, 2.75, 2.79]}, "largest_move_of_the_host_A": 0.05, "guest_Bader_charge_e": 0.83, "change_in_work_function_eV": 0.0, "segregation_energy_eV": -0.29}, "change_in_work_of_separation_eV_per_guest": {"r²SCAN": 0.05, "PBEsol": 0.06, "RPBE": 0.03}, "at_this_coverage": {"r²SCAN": {"J_m2": 0.01, "percent_of_the_clean_work": 0.2}}, "agreement": "In PBEsol it raises the work of separation of the boundary. In r²SCAN and RPBE the value is within 0.05 eV of zero. They span 0.03 eV, or 50% of the largest."}, "with_the_guest_left_where_that_cut_finds_it": {"form": "in place of Ru, in the outermost plane of a face", "r²SCAN": {"site_without_the_guest": {"neighbours": "6 Ru at a mean 2.59 Å"}, "guest_to_neighbours_A": {"Ru": [2.46, 2.51, 2.53, 2.59, 2.65, 2.73]}, "largest_move_of_the_host_A": 0.06, "guest_Bader_charge_e": 0.6, "change_in_work_function_eV": -0.09, "segregation_energy_eV": -0.09}, "change_in_work_of_separation_eV_per_guest": {"r²SCAN": 0.25, "PBEsol": 0.24, "RPBE": 0.29}, "at_this_coverage": {"r²SCAN": {"J_m2": 0.05, "percent_of_the_clean_work": 0.9}}, "agreement": "The methods agree on the sign. In r²SCAN, PBEsol and RPBE it raises the work of this parting, which isn't the easiest. They span 0.05 eV, or 17% of the largest."}, "notes_on_the_results": {"doubts": ["In r²SCAN, on the faces, the cell without the guest is magnetic, which may be an artefact."]}}, "structure": {"about": "The lowest form at the boundary, relaxed in r²SCAN, in Å, from the guest outwards. The boundary is normal to z.", "cell": [[7.025, -5.884, 0.0], [7.025, 5.884, 0.0], [0.0, 0.0, 26.038]], "atoms": "Mo 0.00 0.00 0.00; Ru -1.37 1.52 1.68; Ru 1.37 1.52 -1.68; Ru 2.22 -0.95 -1.20; Ru -2.22 -0.96 1.21; Ru -0.18 -1.83 -2.06; Ru 0.18 -1.84 2.06; Ru -0.98 0.64 -2.55; Ru 0.98 0.64 2.56; Ru 1.13 2.54 0.59; Ru -1.13 2.55 -0.59; Ru -2.48 -0.97 -1.21; Ru 2.47 -0.97 1.22; Ru 1.21 -3.35 -0.58; Ru -1.21 -3.36 0.59; Ru 1.37 -0.32 -3.60; Ru -1.37 -0.33 3.60; Ru 3.30 1.52 1.68; Ru -3.30 1.52 -1.68; Ru 0.19 3.10 3.08; Ru -0.19 3.10 -3.08; Ru -3.55 2.52 0.59; Ru 3.55 2.52 -0.59; Ru 3.71 0.65 -2.56; Ru -3.71 0.65 2.56; Ru 2.16 -2.78 -3.08; Ru -2.16 -2.78 3.08; Ru 4.68 0.04 0.00; Ru -4.69 0.04 0.00; Ru -0.96 -4.36 -1.69; Ru 0.96 -4.36 1.69; Ru -0.97 -1.23 -4.55; Ru 0.97 -1.23 4.56; Ru -2.52 -2.78 -3.09; Ru 2.52 -2.78 3.09; Ru 3.31 -0.32 3.60; Ru -3.31 -0.32 -3.60; Ru -2.17 4.06 2.04; Ru 2.16 4.06 -2.03; Ru 0.11 4.93 1.21; Ru -0.11 4.93 -1.21; Ru 2.16 2.17 -4.08; Ru -2.17 2.16 4.08; Ru -0.18 1.24 -5.04; Ru 0.18 1.23 5.04; Ru 2.52 2.17 4.08; Ru -2.52 2.17 -4.08; Ru 4.51 -1.82 -2.05; Ru -4.51 -1.82 2.05; Ru -0.17 -3.72 -4.08; Ru 0.17 -3.72 4.08; Ru 3.72 -1.24 -4.54; Ru -3.72 -1.24 4.54; Ru 1.38 -2.18 -5.53; Ru -1.38 -2.18 5.53; Ru 5.66 0.64 2.56; Ru -5.66 0.65 -2.56; Ru -2.16 0.29 6.02; Ru 2.17 0.30 -6.02; Ru -2.52 0.30 -6.02; Ru 2.52 0.29 6.02; Ru -1.38 4.64 4.54; Ru 1.37 4.65 -4.54; Ru 0.96 3.70 5.53; Ru -0.96 3.70 -5.53; Ru -3.30 -2.18 -5.53; Ru 3.30 -2.18 5.53; Ru 4.50 1.23 -5.04; Ru -4.50 1.23 5.04; Ru -0.17 -0.63 -7.00; Ru 0.18 -0.63 7.00; Ru 6.06 -0.32 -3.60; Ru -6.06 -0.32 3.60; Ru 4.87 1.23 5.04; Ru -4.87 1.23 -5.04; Ru -1.37 2.78 6.51; Ru 1.37 2.78 -6.51; Ru -0.97 -3.11 -6.51; Ru 0.97 -3.11 6.51; Ru -0.96 1.85 -7.49; Ru 0.96 1.85 7.49; Ru -3.31 2.78 -6.51; Ru 3.31 2.78 6.51; Ru -0.18 -5.59 -6.02; Ru 0.18 -5.59 6.02; Ru 4.51 -0.63 -7.00; Ru -4.51 -0.63 7.00; Ru -2.16 -1.57 7.99; Ru 2.16 -1.57 -7.99; Ru -2.52 -1.56 -7.99; Ru 2.53 -1.57 7.99; Ru -4.86 -0.63 -7.00; Ru 4.86 -0.63 7.00; Ru -3.72 1.85 7.49; Ru 3.73 1.85 -7.49; Ru 1.38 -4.03 -7.49; Ru -1.38 -4.04 7.49; Ru 1.38 0.90 -8.48; Ru -1.38 0.90 8.48; Ru 0.18 4.32 7.99; Ru -0.18 4.32 -7.99; Ru -3.30 0.90 -8.48; Ru 3.31 0.90 8.48; Ru -0.17 -2.50 -8.94; Ru 0.17 -2.50 8.94; Ru -0.96 -0.01 -9.42; Ru 0.97 -0.01 9.43; Ru -2.17 3.38 8.94; Ru 2.17 3.38 -8.94; Ru -0.96 -4.98 -8.48; Ru 0.96 -4.98 8.48; Ru -2.51 3.38 -8.94; Ru 2.51 3.38 8.94; Ru -3.71 -0.01 9.42; Ru 3.72 -0.01 -9.42; Ru -0.18 2.45 -9.94; Ru 0.18 2.44 9.94; Ru -1.37 -0.98 10.46; Ru 1.38 -0.98 -10.46; Ru -2.16 -3.44 9.94; Ru 2.17 -3.44 -9.94; Ru -2.52 -3.44 -9.94; Ru 2.52 -3.44 9.94; Ru -5.65 -0.01 -9.42; Ru 5.65 -0.01 9.42; Ru -3.31 -0.98 -10.46; Ru 3.31 -0.98 10.46; Ru 2.18 1.48 -10.99; Ru -2.17 1.48 10.99; Ru -2.51 1.49 -10.99; Ru 2.51 1.48 10.99; Ru -0.94 -1.86 -11.33; Ru 0.95 -1.86 11.33; Ru -0.97 4.90 -10.46; Ru 0.97 4.90 10.46; Ru -0.11 0.63 -11.81; Ru 0.11 0.63 11.81; Ru -0.17 -4.40 -10.99; Ru 0.17 -4.40 10.99; Ru -3.73 -1.86 11.33; Ru 3.74 -1.86 -11.33; Ru -1.39 4.03 11.33; Ru 1.40 4.03 -11.33; Ru -4.57 0.63 11.81; Ru 4.58 0.63 -11.81; Ru -4.79 0.63 -11.81; Ru 4.80 0.63 11.81; Ru -1.21 -2.86 12.44; Ru 1.21 -2.86 -12.44; Ru -1.13 3.02 -12.44; Ru 1.14 3.02 12.44; Ru -3.47 -2.86 -12.44; Ru 3.48 -2.86 12.44; Ru -2.34 -0.39 13.02; Ru 2.34 -0.39 13.02; Ru 0.00 5.50 13.02"}, "run_times": ["relaxations with the learned potential PET-MAD, which propose the guest's sites, 3 runs (96 to 156 atoms): 80 to 268 s each on 16 vCPUs (AMD EPYC).", "r²SCAN relaxation, 13 runs (96 to 156 atoms): 79 to 570 s each on 8 vCPUs (AMD EPYC, Intel Xeon).", "r²SCAN single point, with a search for lower electronic states, in the DFT code, 2 runs (96 atoms): 659 to 853 s each on 8 vCPUs (AMD EPYC).", "PBEsol stresses of the perfect crystal, for its lattice, in the DFT code (2 atoms): 13 s on 16 vCPUs (AMD EPYC).", "PBEsol single point, with a search for lower electronic states, in the DFT code, 2 runs (96 atoms): 295 to 467 s each on 8 vCPUs (AMD EPYC).", "RPBE stresses of the perfect crystal, for its lattice, in the DFT code (2 atoms): 13 s on 16 vCPUs (AMD EPYC).", "RPBE single point, with a search for lower electronic states, in the DFT code, 2 runs (96 atoms): 255 to 448 s each on 8 vCPUs (AMD EPYC).", "r²SCAN single point, with a search for lower electronic states, in the DFT code, 8 runs (156 atoms): 1,057 to 2,523 s each on 16 vCPUs (AMD EPYC, Intel Xeon).", "PBEsol single point, with a search for lower electronic states, in the DFT code, 5 runs (156 atoms): 25 to 45 s each on one H200.", "RPBE single point, with a search for lower electronic states, in the DFT code, 5 runs (156 atoms): 25 to 47 s each on one H200.", "r²SCAN relaxation, 7 runs (156 to 157 atoms): 39 to 86 s each on one H200.", "r²SCAN single point, with a search for lower electronic states, in the DFT code, 4 runs (156 atoms): 178 to 356 s each on one H200."]}